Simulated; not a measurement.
{"reaction": "HfCl4 + Si(O)(OSiH3)2 → Hf(OSiCl(OSiH3)2)Cl3", "site": "Si(O)(OSiH3)2 stands for a silanone, which is an Si=O. The surface is silica.", "what": "Addition across Si=O. It breaks Hf–Cl, and makes Hf–O and Si–Cl.", "about": "In area-selective deposition, unwanted growth often starts at a few sites or flaws of the surface that should stay bare. This is one first reaction at such a site, of a precursor, a fragment of one, an inhibitor, a co-reactant or a by-product. The second reactant is a small molecule that stands for one site of a surface, and its other groups only cap the bonds that would go on into the solid. It's free in the gas, so it lacks the solid's stiffness, crowding and neighbouring sites, and a cap that bends round and binds can set a value or a trend. Each molecule is taken as a monomer, though some dimerise, as many of Al's do. The entropies and rates are those of two free molecules, so they don't give a chance of sticking to a surface. The reaction was listed by rule, so the same pair may react faster in another way, and its molecules may never have been made. A complex may be held by a cap, and needn't be the lowest. Formulas show which atoms were joined at the start, and no multiple bonds.", "method": {"program": "PySCF 2.15.1, in Gaussian basis sets with density fitting. Elements beyond Kr have scalar-relativistic core potentials, and lighter ones no relativity.", "search": "The learned potential OrbMol-v2 searched each molecule's shapes, conformers and spins. It sought the path from random guesses with the bonds half made, and by drawing the free molecules together, and followed each saddle down on both sides. Isomers of one complex are taken to interconvert freely.", "structures": "The lowest few forms of each molecule and the lowest path's saddles were relaxed in ωB97X-D3(BJ), in def2-TZVP with def2-SVP on C and H. So were that path's intermediates, and the reactants' complex and the deepest one where the potential binds them by over 34 kJ/mol, in one whole spin. That functional also gave the harmonic vibrations (by finite differences), the dipoles, the Mayer bond orders and the Hirshfeld charges, whose free atoms are spherical, spin-restricted Hartree–Fock ones.", "energies": "Single points on those structures in def2-TZVPD, with no counterpoise correction. ωB97M-V is the main method, and each molecule has the spin that is lowest in it. Open shells are unrestricted, and so is a singlet saddle, pair's complex or molecule with a partly filled d shell, where ωB97X-D3(BJ) finds that lower. Those states were tested for stability only in that functional, from which the others start. The d⁰ molecules of Cr, Ru and Os were tested too, unless a doubt says otherwise, but are taken as open shells only where all four functionals prefer that by 8 kJ/mol or more, since exact exchange favours it. Other singlet molecules are restricted and untested. r²SCAN has no exact exchange, and usually puts barriers too low. Spin–orbit coupling is left out, but for the levels of free O, OH and halogen atoms, which are from separate first-order PBE0 runs in our DFT code.", "thermal_terms": "Ideal gases at 1 bar, of rigid rotors with unscaled harmonic vibrations, each in one conformer. The entropy of modes under about 100 cm⁻¹ is damped by Grimme's formula. All the methods share these terms.", "rates": "Transition-state theory from the free reactants over each saddle, with Eckart's tunnelling. That is in series with their meeting, as hard spheres 5 Å across, and with the products' parting, by detailed balance with such a meeting (or for a single product, with its falling apart at kT/h). They're forward rates, in the limit of high pressure, with any complex in a steady state. An error of 10 kJ/mol changes one eightfold at 300 °C. The shared entropies' error can be tenfold too, and isn't in the spread."}, "known_errors": ["Against measurements on small molecules, ωB97M-V missed three of our five marks. Its reaction enthalpies are off by 7 kJ/mol on average (8%) in 27 cases with no transition metal, which passed, and by 20 (24%) in 14 with one, which missed. Its 16 rates of abstraction are off threefold on average, which passed. Its 12 other rates are off twentyfold, and their changes between like cases by 106%, which missed. The worst are its only two of transition metals: Ti(NMe2)4 with NH3 is ten million times too slow, for no known reason, and Fe(CO)4 with H2, which changes spin, 20,000 times too fast. Its 20 activation energies are off by 7 kJ/mol (42%), which missed. In that order CCSD(T), which lacks that Ti case, is off by 6%, 16%, elevenfold, eightfold and 21%. Four more cases have no calculated rate. Nearly all the rates are of silanes and germanes, and none is of Mo, W, Ru, Rh or Ir, nor of an exchange between centres, a silylation, an addition to an oxo or a transfer of O.", "In 47 random cases with a rate, most of them small, a separate search from other random starts gave one over ten times higher in 1 (2%), by 300,000 times, and over ten times lower in 2.", "DFT refines only the potential's lowest saddle for a stage, unless that fails. ", "No site's model was checked against a measurement on a surface. So a small difference between two sites may be chance."], "molecules": {"HfCl4": {"spin": "singlet", "reacting_bonds": ["Hf–Cl 2.31 Å, order 1.17"], "charges_e": ["Hf +0.66"], "dipole_D": 0.0, "symmetry_number": 12}, "Si(O)(OSiH3)2": {"spin": "singlet", "dipole_D": 2.97, "symmetry_number": 2}, "Hf(OSiCl(OSiH3)2)Cl3": {"spin": "singlet", "reacting_bonds": ["Hf–O 1.92 Å, order 1.07", "Si–Cl 2.02 Å, order 1.26"], "charges_e": ["Hf +0.71", "Si +0.55"], "dipole_D": 1.24, "symmetry_number": 1}}, "the_parted_bond_in_the_product": "Hf–Cl 4.90 Å, order 0.00", "reaction_enthalpy_at_298_K_kJ_mol": {"ωB97M-V": -295.7, "PW6B95-D3(BJ)": -296.1, "PBE0-D3(BJ)": -295.5, "r²SCAN-D4": -287.2, "range": "8.9 kJ/mol, 3% of their mean size", "signs": "agree"}, "of_which_zero_point_kJ_mol": 6.7, "reaction_entropy_at_298_K_J_mol_K": -177.9, "ωB97M-V_reaction_free_energy_at_1_bar_kJ_mol": {"100 °C": -228.8, "200 °C": -210.3, "300 °C": -192.0, "400 °C": -173.8}, "paths": [{"whole_spin": "singlet", "tries": 88, "path": "The lowest found. A lower one may exist.", "stages": [{"no_barrier": "On the potential the free reactants can fall together into the product with no barrier. ωB97X-D3(BJ) single points at 26 places on that approach, from +4 to -308 kJ/mol over those molecules in their lowest spins, show none over 4 kJ/mol, though one between two of them wouldn't show, and that functional and basis tend to bind more than ωB97M-V does."}], "lowest_complexes_found": [{"what": "the reactants' complex", "enthalpy_over_the_free_reactants_at_298_K_kJ_mol": {"ωB97M-V": -98.1, "PW6B95-D3(BJ)": -103.8, "PBE0-D3(BJ)": -97.2, "r²SCAN-D4": -89.6, "range": "14.2 kJ/mol, 15% of their mean size", "signs": "agree"}, "entropy_at_298_K_J_mol_K": -202.1, "parting": ["Hf–Cl 2.63 Å, order 0.49"], "forming": ["Hf–O 4.46 Å, order 0.00", "Si–Cl 2.19 Å, order 0.78"], "other_bonds_between_the_two": ["Hf–H 2.24 Å, order 0.19", "Hf–O 2.15 Å, order 0.49"], "charge_on_the_first_reactants_atoms_e": 0.09}]}], "rates": {"no_saddle": "The methods enter only by the reaction's free energy, so their agreement says nothing of the rate's error.", "°C": [100, 200, 300, 400], "log10_rate_constant_cm3_per_molecule_and_s": {"hard spheres": [-9.6, -9.6, -9.6, -9.5]}, "ωB97M-V_log10_chance_per_collision": [0.0, 0.0, 0.0, 0.0], "ωB97M-V_limited_at_300_°C_by": "the reactants' meeting, so this is only a ceiling, and the need to line up can make the real rate far lower"}, "run_times": ["search over shapes, conformers and spins, with the learned potential OrbMol-v2, 3 runs (5 to 17 atoms): 17 to 77 s each on 4 vCPUs (AMD EPYC).", "ωB97X-D3(BJ) relaxations and vibrations, and single points in four functionals, in PySCF, 2 runs (5 to 12 atoms): 181 to 532 s each on 8 vCPUs (AMD EPYC).", "ωB97X-D3(BJ) relaxations and vibrations, and single points in four functionals, in PySCF (17 atoms): 3,990 s on 16 vCPUs (AMD EPYC).", "search for a reaction's path, with the learned potential OrbMol-v2 (17 atoms): 342 s on 16 vCPUs (AMD EPYC).", "ωB97X-D3(BJ) single points along a path, in PySCF (17 atoms): 1,178 s on 16 vCPUs (AMD EPYC).", "ωB97X-D3(BJ) relaxation of a complex, its vibrations, and single points in four functionals, in PySCF (17 atoms): 3,052 s on 16 vCPUs (AMD EPYC)."]}